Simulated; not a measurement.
{"formula": "BaNi5As2", "space_group": "Immm", "property": "plasma frequency and Fermi velocity", "method": {"name": "r²SCAN", "program": "The DFT code and BoltzTraP2 26.3.1", "known_error": "In our tests on 28 metals, its plasma frequencies missed the measured ones by 13% in the median and were mostly too high, most of all in the magnets Fe and FeSn, at 1.7 and 2.6 times the measured."}, "notes": ["BoltzTraP2 interpolated the bands from 1976 irreducible k-points. The sums over the Fermi surface are at 300 K, without spin–orbit coupling. The plasma frequency is Drude's, unscreened. All electrons are taken to have one mean free path λ, which isn't calculated. Correlations that make electrons heavier are left out.", "These are the figures of the magnetic order that is given, and can change much with that order."], "caution": "The crystal's structure or ground state is in some doubt; see the notes after the results.", "values": {"plasma_frequency_eV": 2.91, "rms_fermi_velocity_1e5_m_per_s": 2.64, "resistivity_times_mean_free_path_1e-16_ohm_m2": 17.6, "lowest_plasma_frequency_eV": 2.25, "highest_plasma_frequency_eV": 3.32, "resistivity_times_mean_free_path_along_best_axis_1e-16_ohm_m2": 13.6, "resistivity_times_mean_free_path_along_worst_axis_1e-16_ohm_m2": 24.7, "spin_polarisation_of_current_percent": 25}, "structure": {"cell": {"a": 3.881, "b": 6.641, "c": 9.622}, "sites": [["Ba", "2a", 0, 0, 0], ["Ni", "2d", 0.5, 0, 0.5], ["Ni", "8l", 0, 0.1815, 0.3421], ["As", "4j", 0.5, 0, 0.2643]], "relaxed_in": "r²SCAN", "starting_structure": "a guess, made by putting other elements into a known structure and scaling its cell"}, "ground_state": {"method": "r²SCAN", "program": "dft", "energy_above_hull_meV_per_atom": 189, "magnetic_order": "ferromagnetic", "kind_of_order_is_decided_in_this_method": false}, "notes_on_the_results": {"notes": ["The plasma frequency is 3.32 eV along a, 3.04 along b and 2.25 along c, with a root mean square of 2.91.", "The resistivity times λ is 13.6 × 10⁻¹⁶ Ω m² along a, 17.6 along b and 24.7 along c, with a harmonic mean of 17.6.", "The mean plasma frequency is 2.30 eV for the majority spin and 1.78 eV for the minority spin, which add in squares. In these sums the two spins have 0.33 and 0.39 states per eV and atom, with root-mean-square velocities of 3.06 and 2.20 × 10⁵ m/s. With one relaxation time, the current's spin polarisation is 25%, in favour of the majority spin.", "The remaining notes are on the crystal's structure and ground state.", "The magnetic order is undecided, since the lowest states are too close to rank with confidence. DFT often gives a metal weak moments that the real one lacks, so this one's may not be real."]}, "run_times": {"this_property": ["r²SCAN single point with band energies, 10 runs (8 atoms, 675 k-points, spin-polarised): from 19 s (bands at 106 k-points) to 47 s (bands at 659 k-points) on 16 vCPUs (AMD EPYC), summing to 5.2 min.", "BoltzTraP2, band interpolation and Boltzmann transport, 4 runs (8 atoms): from 6 s (11 bands, 106 irreducible k-points) to 26 s (12 bands, 1,976 irreducible k-points) on 4 vCPUs (AMD EPYC), summing to 48 s.", "Together these used 87 vCPU-minutes."]}}